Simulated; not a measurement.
{"material": "P6₃mc CuI(11-20) on Fd-3m ZnAl₂S₄(100)", "family": "junctions of semiconductors and insulators", "design": {"substrate": "ZnAl2S4", "film": "CuI P6_3mc", "fit": 1}, "method": "One abrupt interface between two stoichiometric slabs in vacuum, at 0 K, with the film strained to the substrate. Indices are on the axes of each space group's standard setting. Each crystal was relaxed beforehand in r²SCAN+rVV10 in VASP. The learned potential PET-MAD ranked its faces and endings, and with D3 chose the arrangement, and but for magnetic metals and some other magnets set the film's thinning and inner displacements and each slab's far face, which DFT holds as they are. r²SCAN+rVV10 in our DFT code (PAW, 480 eV, dipole correction) relaxed up to 6 Å on each side of the interface, and the same atoms of each slab alone, for up to three pairs of endings. The values are those of the pair with the highest work of separation less the cost of its two cuts, which is the potential's less what the bare slabs gain in DFT. Band edges are those of the unstrained bulk crystals in HSE06, plus any spin–orbit shift from r²SCAN in VASP, lined up by the atoms' potentials in each slab's middle, and followed to the interface along any field there.", "check_against_measurements": {"summary": "The valence offsets were compared with published measurements on 103 pairs, whatever face was measured, and the conduction offsets on 40, many of them derived from measured gaps. They were 0.91 and 0.93 eV off (root mean square). Half of the valence offsets were within 0.38 eV, but 19 missed by over 1 eV, and the worst by 3.9 eV. Sorted afterwards, those with a face that is said to be made neutral by a partly filled plane, or with a warning of a field, did no better than predicting no change, and those with a gap of over 6 eV were about 1.2 eV off. The work and the dipole are unchecked. About a fifth of the library was added after this comparison: most of its magnets, ordered alloys and semimetals, every crystal of over 24 atoms, and those with Pr, Nd or a noble gas.", "properties": {"valence offset": {"bar": "missed, with a mean error in a change of 0.92 eV, against a bar of 0.35 and 1.76 for predicting no change", "least_change_taken_as_resolved": "0.95 eV"}, "conduction offset": {"bar": "missed, with a mean error in a change of 0.70 eV, against a bar of 0.35 and 1.42 for predicting no change", "least_change_taken_as_resolved": "0.95 eV"}}}, "known_limit": "An outer plane is only partly filled on ZnAl₂S₄(100) (which keeps AlS₂ of a plane of Al₂S₄). Such a face's bare levels may be far from a real surface's, and so may the line-up where the crystals hardly bond. The comparison with measurements didn't count these among its partly filled polar planes. Our DFT code often warns that a k-mesh, which is shifted off Γ, lacks the crystal's symmetry. For 107 bulk crystals with that warning, the HSE06 gaps were within 0.1 eV of VASP's. Its effect on the slabs is untested.", "warnings": ["Nothing tests whether the two crystals would react, or whether this interface could be grown. Other faces, endings or oxygen contents can give very different values."], "caution": "Some of these results are doubtful; see the notes after them.", "substrate": {"formula": "ZnAl2S4", "space_group": "Fd-3m", "lattice_lengths_A": [9.982, 9.982, 9.982], "face": "(100)", "cells_in_the_ending": 1, "outer_planes_before_relaxing": "AlS₂, Zn at 1.3 Å, Al₂S₄ at 2.6 Å", "hse06_gap_eV": 3.41, "r2scan_rvv10_gap_without_spin_orbit_coupling_eV": 2.87, "spin_orbit_coupling_included": true, "bare_ionisation_energy_eV": 7.74, "bare_electron_affinity_eV": 4.33}, "film": {"formula": "CuI", "space_group": "P6_3mc", "lattice_lengths_A": [4.216, 4.216, 6.964], "face": "(11-20)", "cells_in_the_ending": 1, "outer_planes_before_relaxing": "Cu₂I₂, Cu₂I₂ at 2.1 Å", "note": "The lattice lengths are the unstrained crystal's, and the bare levels the strained film's.", "hse06_gap_eV": 2.59, "r2scan_rvv10_gap_without_spin_orbit_coupling_eV": 1.72, "spin_orbit_coupling_included": true, "bare_ionisation_energy_eV": 5.34, "bare_electron_affinity_eV": 2.74}, "fit": "1 cell of CuI(11-20) on 1 of ZnAl₂S₄(100), with [1-100] along [011], in 49.8 Å² and 92 atoms; the film is strained by +1.4% and −3.3% in the plane and +1.4% along its normal", "values": {"valence_offset_eV": 2.2, "conduction_offset_eV": 1.38, "work_of_separation_J_per_m2": 0.59, "shortest_distance_across_A": 2.22, "interface_dipole_eV": -0.21, "alignment": "staggered (type II), with the lower conduction edge in ZnAl₂S₄ and the higher valence edge in CuI"}, "standard_errors": {}, "definitions": {"valence_offset_eV": "The film's valence edge less the substrate's.", "conduction_offset_eV": "The film's conduction edge less the substrate's.", "work_of_separation_J_per_m2": "The energy to part the interface into two relaxed slabs, with the film still strained.", "shortest_distance_across_A": "The shortest distance between an atom of the substrate and one of the film.", "interface_dipole_eV": "How far joining raises the film's levels against the substrate's, from where a common vacuum level puts them."}, "search": ["the learned potential PET-MAD, with D3's dispersion, relaxed 32 placings, and has a work of separation of 0.62 J/m² for this one", "ZnAl₂S₄ ends, before relaxing and in one cell of its face, in AlS₂, Zn at 1.3 Å, Al₂S₄ at 2.6 Å", "CuI ends, before relaxing and in one cell of its face, in Cu₂I₂, Cu₂I₂ at 2.1 Å"], "other_endings": [], "bonding": "shortest distance across 2.22 Å (Cu–S, the film's atom first); contacts within 1.17 times their covalent radii and 0.7 Å of both atoms' shortest: Cu–S 4.0 per nm² at 2.22 Å, I–Al 2.0 per nm² at 2.77 Å", "structure": {"cell_A": [[7.058, 0.0, 0.0], [0.0, 7.058, 0.0], [0.0, 0.0, 53.76]], "symbols": "S Al S Zn S S Al Al S S Zn S S Al Al S S Zn S S Al Al S S Zn S S Al Al S S Zn S S Al Al S S Zn S S Al Al S S Zn S S Al Al S S Zn S Al S Cu Cu I I Cu Cu I I Cu Cu I I Cu Cu I I Cu Cu I I Cu Cu I I Cu Cu I I Cu Cu I I Cu Cu I I", "substrate_atoms": 56, "positions_from_the_learned_potential_A": [[6.51, 1.68, 7.21], [5.41, 0.06, 8.09], [4.13, 5.44, 7.65], [6.99, 2.8, 9.07], [1.98, 0.06, 9.91], [5.21, 0.1, 10.34], [3.44, 1.74, 10.5], [3.59, 5.37, 9.91], [5.11, 3.47, 10.3], [1.87, 3.52, 10.16], [0.28, 0.05, 11.44], [3.5, 5.2, 12.52], [3.48, 1.97, 12.76], [1.73, 3.62, 12.67], [5.27, 3.6, 12.68], [0.01, 1.94, 12.78], [7.05, 5.22, 12.76], [3.53, 7.06, 13.93], [5.42, 3.53, 15.09], [1.63, 3.53, 15.09], [-0.0, 5.29, 15.18], [-0.0, 1.76, 15.18], [1.63, 7.06, 15.27], [5.42, 7.06, 15.27], [3.53, 3.53, 16.43], [7.06, 1.63, 17.59], [7.06, 5.42, 17.59], [5.29, -0.0, 17.68], [1.76, -0.0, 17.68], [3.53, 5.42, 17.77], [3.53, 1.63, 17.77], [7.06, 3.53, 18.93], [1.89, -0.0, 20.08], [5.16, -0.0, 20.08], [3.53, 1.76, 20.17], [3.53, 5.29, 20.17], [5.16, 3.53, 20.27], [1.89, 3.53, 20.27], [0.0, -0.0, 21.42], [3.53, 5.2, 22.6], [3.54, 1.93, 22.59], [1.74, 3.59, 22.65], [5.27, 3.59, 22.66], [7.03, 1.94, 22.64], [7.02, 5.21, 22.84], [3.79, 0.04, 23.91], [5.42, 3.51, 25.18], [1.57, 3.51, 25.02], [0.01, 5.39, 25.34], [7.03, 1.72, 24.91], [1.73, 0.04, 25.14], [5.48, 0.09, 25.47], [3.48, 2.84, 26.15], [0.49, 5.33, 27.66], [2.08, 6.86, 27.42], [2.54, 1.9, 27.92], [5.57, 6.69, 45.41], [4.59, 3.15, 45.43], [6.37, 1.77, 46.55], [3.8, 5.31, 46.54], [3.06, 6.49, 44.42], [0.05, 2.96, 44.43], [2.66, 1.97, 44.23], [0.46, 5.5, 44.23], [6.27, 6.52, 42.24], [3.89, 2.99, 42.23], [6.28, 2.04, 42.13], [3.88, 5.57, 42.12], [2.74, 6.56, 40.02], [0.35, 3.03, 40.02], [2.76, 2.09, 40.02], [0.33, 5.62, 40.02], [6.27, 6.56, 37.88], [3.88, 3.03, 37.88], [6.29, 2.09, 37.88], [3.86, 5.62, 37.88], [2.74, 6.56, 35.74], [0.35, 3.03, 35.74], [2.76, 2.09, 35.74], [0.33, 5.62, 35.74], [6.29, 6.56, 33.58], [3.92, 3.07, 33.65], [6.3, 2.09, 33.62], [3.86, 5.64, 33.58], [2.73, 6.52, 31.38], [0.32, 3.02, 31.42], [2.73, 2.06, 31.61], [0.3, 5.62, 31.44], [6.4, 6.63, 29.03], [3.86, 2.9, 29.39], [6.27, 2.11, 29.31], [3.89, 5.59, 29.21]], "relaxed_positions_A": [[6.51, 1.68, 7.21], [5.41, 0.06, 8.09], [4.13, 5.44, 7.65], [6.99, 2.8, 9.07], [1.98, 0.06, 9.91], [5.21, 0.1, 10.34], [3.44, 1.74, 10.5], [3.59, 5.37, 9.91], [5.11, 3.47, 10.3], [1.87, 3.52, 10.16], [0.28, 0.05, 11.44], [3.5, 5.2, 12.52], [3.48, 1.97, 12.76], [1.73, 3.62, 12.67], [5.27, 3.6, 12.68], [0.01, 1.94, 12.78], [7.05, 5.22, 12.76], [3.53, 7.06, 13.93], [5.42, 3.53, 15.09], [1.63, 3.53, 15.09], [0.0, 5.29, 15.18], [0.0, 1.76, 15.18], [1.63, 7.06, 15.27], [5.42, 7.06, 15.27], [3.53, 3.53, 16.43], [7.06, 1.63, 17.59], [7.06, 5.42, 17.59], [5.29, 0.0, 17.68], [1.76, 0.0, 17.68], [3.53, 5.42, 17.77], [3.53, 1.63, 17.77], [7.06, 3.53, 18.93], [1.89, 0.0, 20.08], [5.16, 0.0, 20.08], [3.53, 1.76, 20.17], [3.53, 5.29, 20.17], [5.16, 3.53, 20.27], [1.89, 3.53, 20.27], [0.0, 0.0, 21.42], [3.53, 5.2, 22.6], [3.54, 1.93, 22.59], [1.74, 3.59, 22.67], [5.27, 3.58, 22.69], [7.04, 1.93, 22.66], [7.02, 5.2, 22.83], [3.76, 0.05, 23.93], [5.43, 3.5, 25.19], [1.58, 3.51, 25.03], [0.01, 5.38, 25.37], [7.05, 1.72, 24.94], [1.73, 0.02, 25.19], [5.49, 0.09, 25.45], [3.5, 2.84, 26.2], [0.46, 5.33, 27.67], [2.05, 6.85, 27.49], [2.53, 1.9, 27.95], [5.56, 6.68, 45.41], [4.58, 3.14, 45.44], [6.36, 1.77, 46.55], [3.79, 5.3, 46.55], [3.04, 6.48, 44.42], [0.04, 2.95, 44.43], [2.64, 1.97, 44.23], [0.45, 5.49, 44.23], [6.26, 6.51, 42.25], [3.88, 2.98, 42.23], [6.27, 2.03, 42.13], [3.86, 5.56, 42.12], [2.72, 6.55, 40.02], [0.34, 3.03, 40.02], [2.75, 2.08, 40.02], [0.32, 5.61, 40.02], [6.25, 6.55, 37.88], [3.87, 3.03, 37.88], [6.28, 2.08, 37.88], [3.85, 5.61, 37.88], [2.72, 6.55, 35.75], [0.34, 3.03, 35.75], [2.75, 2.08, 35.74], [0.32, 5.61, 35.75], [6.27, 6.56, 33.6], [3.91, 3.07, 33.67], [6.29, 2.09, 33.61], [3.84, 5.63, 33.57], [2.7, 6.53, 31.4], [0.31, 3.02, 31.42], [2.72, 2.06, 31.62], [0.27, 5.62, 31.43], [6.39, 6.63, 29.09], [3.84, 2.89, 29.44], [6.26, 2.11, 29.28], [3.86, 5.58, 29.17]], "largest_force_eV_per_A": 0.013}, "notes_on_the_results": {"warnings": ["Alone, the slab of CuI has rearranged, moving an atom of Cu by 1.2 Å. Its bare levels are that slab's, and the work is measured against it."]}, "run_times": ["structure search with the learned potential PET-MAD and D3 (92 atoms): 347 s on 16 vCPUs (Intel Xeon).", "r²SCAN+rVV10 potentials and edges of a bulk crystal in our DFT code, 2 runs (4 to 14 atoms): 6 to 11 s each on 16 vCPUs (AMD EPYC, Intel Xeon).", "HSE06 band edges of a bulk crystal in our DFT code, 2 runs (4 to 14 atoms): 8 to 12 s each on 16 vCPUs (AMD EPYC).", "r²SCAN+rVV10 relaxation of a slab in our DFT code, 3 runs (36 to 92 atoms): 17 to 123 s each on 16 vCPUs (AMD EPYC, Intel Xeon).", "r²SCAN+rVV10 single point of a slab in our DFT code, 3 runs (36 to 92 atoms): 34 to 142 s each on 16 vCPUs (AMD EPYC, Intel Xeon)."]}